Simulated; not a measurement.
{"series": "Wet etching by HF₂⁻, with 3 further water molecules: Si(OH)₃ bound to a metal through O", "what_changes": "the group that leaves", "about": "These values are gathered from the members' own records, and the series may have further members that aren't given here. A pair of members is compared in the methods that have both. The methods disagree on it if two put it in opposite orders, each by more than any stated margin, and it's otherwise too close to tell if one is within that margin. Signs are counted likewise. A percentage is null where the mean size is within the margin. Agreement between methods doesn't show that they're right.", "quantities": [{"quantity": "the free-energy barrier at 25 °C, in kJ/mol, as the largest rise from the separate reactants, their complex or an intermediate", "methods_and_checks": ["Each cluster is a free molecule, whose name gives the bond that breaks after a dash, or as atoms 1 and 2 of its SMILES, and one step's rate isn't a film's etch rate. The functionals' values are def2-TZVPD single points by PySCF 2.15.1, in SMD water unless another continuum is named, on B3LYP-D4's structures, which a learned potential proposed, and with B3LYP-D4's vibrations. Any CCSD(T) is Psi4 1.11's DLPNO, with MP2's correction to the basis limit and ωB97M-V's solvation. The separate reactants are the cluster alone, and the etchant with its waters, each at 1 mol/L but for water, which is pure. Every method's barrier is along the path whose top is the lowest found by ωB97M-V, though it may start from a minimum beside that path, and every method's highest free energy is on that same path, which needn't be the lowest by the other methods. These calculations missed their check against measurements. ωB97M-V's barriers are 13 kJ/mol (17%) off on average for molecules in water, and order 49 of 53 clearly different pairs rightly, but its differences are about as far off as the measured ones are large. Against films' etch rates it's 27 kJ/mol (30%) off for Si, Ge and their compounds, and 44 (54%) too low for metals' oxides. It orders only 24 of 35 clear pairs of films rightly, and wrongly makes nitride faster than silica in dilute HF, and Ge slower than Si in H₂O₂.", "A metal starts with at most four neighbours here, fewer than it has in many solids, and so may react far more easily than its film. Its levels include its uptake of water, which is taken to be fast, so they aren't like for like with a nonmetal's. It can take up only the case's own few waters, which it shares with any second metal, so it may still have too few."], "members": [{"member": "Si(OH)₃–OAl(OH)₂(H₂O)", "note": "Associative.", "ωB97M-V": 62.5, "PBE0-D3(BJ)": 54.2, "r²SCAN-D4": 54.3, "LC-ωPBE-D3(BJ)": 58.5, "ωB97M-V in C-PCM": 56.4}, {"member": "Si(OH)₃–OAl(OH)₃⁻", "note": "Associative. Its record lists a doubt.", "ωB97M-V": 69.2, "PBE0-D3(BJ)": 65.5, "r²SCAN-D4": 58.7, "LC-ωPBE-D3(BJ)": 71.1, "ωB97M-V in C-PCM": 63.1}, {"member": "Si(OH)₃–OGa(OH)₂(H₂O)", "note": "Associative.", "ωB97M-V": 44.4, "PBE0-D3(BJ)": 41.4, "r²SCAN-D4": 46.1, "LC-ωPBE-D3(BJ)": 43.8, "ωB97M-V in C-PCM": 41.7}, {"member": "Si(OH)₃–OTi(OH)₃", "note": "Associative.", "ωB97M-V": 34.8, "PBE0-D3(BJ)": 45.6, "r²SCAN-D4": 39.8, "LC-ωPBE-D3(BJ)": 43.7, "ωB97M-V in C-PCM": 35.3}, {"member": "Si(OH)₃–OZr(OH)₃", "note": "Associative.", "ωB97M-V": 45.8, "PBE0-D3(BJ)": 53.0, "r²SCAN-D4": 47.0, "LC-ωPBE-D3(BJ)": 50.6, "ωB97M-V in C-PCM": 43.6}, {"member": "Si(OH)₃–OHf(OH)₃", "note": "Associative.", "ωB97M-V": 56.0, "PBE0-D3(BJ)": 66.6, "r²SCAN-D4": 61.1, "LC-ωPBE-D3(BJ)": 62.8, "ωB97M-V in C-PCM": 60.8}], "agreement": {"margin": 4.0, "all methods": {"on_each_member's_sign": {"agree": 6, "disagree": 0}, "on_each_pair's_order": {"agree": 10, "disagree": 2, "too_close_to_tell": 3}}, "PBE0-D3(BJ) against ωB97M-V": {"on_each_member's_sign": {"agree": 6, "disagree": 0}, "on_each_pair's_order": {"agree": 10, "disagree": 2, "too_close_to_tell": 3}, "mean_difference": 2.27, "mean_absolute_difference_as_percent_of_the_mean_size": 13.9, "mean_absolute_difference_in_changes_between_members_as_percent_of_their_mean_size": 62.8}, "r²SCAN-D4 against ωB97M-V": {"on_each_member's_sign": {"agree": 6, "disagree": 0}, "on_each_pair's_order": {"agree": 12, "disagree": 1, "too_close_to_tell": 2}, "mean_difference": -0.95, "mean_absolute_difference_as_percent_of_the_mean_size": 10.1, "mean_absolute_difference_in_changes_between_members_as_percent_of_their_mean_size": 49.9}, "LC-ωPBE-D3(BJ) against ωB97M-V": {"on_each_member's_sign": {"agree": 6, "disagree": 0}, "on_each_pair's_order": {"agree": 12, "disagree": 1, "too_close_to_tell": 2}, "mean_difference": 2.97, "mean_absolute_difference_as_percent_of_the_mean_size": 8.6, "mean_absolute_difference_in_changes_between_members_as_percent_of_their_mean_size": 37.9}, "ωB97M-V in C-PCM against ωB97M-V": {"on_each_member's_sign": {"agree": 6, "disagree": 0}, "on_each_pair's_order": {"agree": 12, "disagree": 1, "too_close_to_tell": 2}, "mean_difference": -1.97, "mean_absolute_difference_as_percent_of_the_mean_size": 7.2, "mean_absolute_difference_in_changes_between_members_as_percent_of_their_mean_size": 31.6}}}, {"quantity": "the path's highest free energy above the separate reactants at 25 °C, in kJ/mol", "methods_and_checks": ["Each cluster is a free molecule, whose name gives the bond that breaks after a dash, or as atoms 1 and 2 of its SMILES, and one step's rate isn't a film's etch rate. The functionals' values are def2-TZVPD single points by PySCF 2.15.1, in SMD water unless another continuum is named, on B3LYP-D4's structures, which a learned potential proposed, and with B3LYP-D4's vibrations. Any CCSD(T) is Psi4 1.11's DLPNO, with MP2's correction to the basis limit and ωB97M-V's solvation. The separate reactants are the cluster alone, and the etchant with its waters, each at 1 mol/L but for water, which is pure. Every method's barrier is along the path whose top is the lowest found by ωB97M-V, though it may start from a minimum beside that path, and every method's highest free energy is on that same path, which needn't be the lowest by the other methods. These calculations missed their check against measurements. ωB97M-V's barriers are 13 kJ/mol (17%) off on average for molecules in water, and order 49 of 53 clearly different pairs rightly, but its differences are about as far off as the measured ones are large. Against films' etch rates it's 27 kJ/mol (30%) off for Si, Ge and their compounds, and 44 (54%) too low for metals' oxides. It orders only 24 of 35 clear pairs of films rightly, and wrongly makes nitride faster than silica in dilute HF, and Ge slower than Si in H₂O₂.", "A metal starts with at most four neighbours here, fewer than it has in many solids, and so may react far more easily than its film. Its levels include its uptake of water, which is taken to be fast, so they aren't like for like with a nonmetal's. It can take up only the case's own few waters, which it shares with any second metal, so it may still have too few."], "members": [{"member": "Si(OH)₃–OAl(OH)₂(H₂O)", "ωB97M-V": 47.5, "PBE0-D3(BJ)": 34.2, "r²SCAN-D4": 19.7, "LC-ωPBE-D3(BJ)": 46.0, "ωB97M-V in C-PCM": 37.2}, {"member": "Si(OH)₃–OAl(OH)₃⁻", "ωB97M-V": 69.2, "PBE0-D3(BJ)": 65.5, "r²SCAN-D4": 51.9, "LC-ωPBE-D3(BJ)": 71.1, "ωB97M-V in C-PCM": 63.1}, {"member": "Si(OH)₃–OGa(OH)₂(H₂O)", "ωB97M-V": 39.1, "PBE0-D3(BJ)": 33.7, "r²SCAN-D4": 20.1, "LC-ωPBE-D3(BJ)": 43.8, "ωB97M-V in C-PCM": 31.7}, {"member": "Si(OH)₃–OTi(OH)₃", "ωB97M-V": 32.0, "PBE0-D3(BJ)": 45.6, "r²SCAN-D4": 23.0, "LC-ωPBE-D3(BJ)": 43.7, "ωB97M-V in C-PCM": 23.3}, {"member": "Si(OH)₃–OZr(OH)₃", "ωB97M-V": 8.1, "PBE0-D3(BJ)": 23.9, "r²SCAN-D4": -2.3, "LC-ωPBE-D3(BJ)": 18.9, "ωB97M-V in C-PCM": -16.8}, {"member": "Si(OH)₃–OHf(OH)₃", "ωB97M-V": 6.1, "PBE0-D3(BJ)": 25.0, "r²SCAN-D4": 2.1, "LC-ωPBE-D3(BJ)": 18.0, "ωB97M-V in C-PCM": -18.8}], "agreement": {"margin": 4.0, "all methods": {"on_each_member's_sign": {"agree": 4, "disagree": 2}, "on_each_pair's_order": {"agree": 11, "disagree": 2, "too_close_to_tell": 2}}, "PBE0-D3(BJ) against ωB97M-V": {"on_each_member's_sign": {"agree": 6, "disagree": 0}, "on_each_pair's_order": {"agree": 11, "disagree": 2, "too_close_to_tell": 2}, "mean_difference": 4.32, "mean_absolute_difference_as_percent_of_the_mean_size": 35.0, "mean_absolute_difference_in_changes_between_members_as_percent_of_their_mean_size": 54.9}, "r²SCAN-D4 against ωB97M-V": {"on_each_member's_sign": {"agree": 4, "disagree": 0, "too_close_to_tell": 2}, "on_each_pair's_order": {"agree": 11, "disagree": 0, "too_close_to_tell": 4}, "mean_difference": -14.6, "mean_absolute_difference_as_percent_of_the_mean_size": 43.3, "mean_absolute_difference_in_changes_between_members_as_percent_of_their_mean_size": 35.4}, "LC-ωPBE-D3(BJ) against ωB97M-V": {"on_each_member's_sign": {"agree": 6, "disagree": 0}, "on_each_pair's_order": {"agree": 11, "disagree": 0, "too_close_to_tell": 4}, "mean_difference": 6.58, "mean_absolute_difference_as_percent_of_the_mean_size": 21.0, "mean_absolute_difference_in_changes_between_members_as_percent_of_their_mean_size": 23.3}, "ωB97M-V in C-PCM against ωB97M-V": {"on_each_member's_sign": {"agree": 4, "disagree": 2}, "on_each_pair's_order": {"agree": 14, "disagree": 0, "too_close_to_tell": 1}, "mean_difference": -13.7, "mean_absolute_difference_as_percent_of_the_mean_size": 40.7, "mean_absolute_difference_in_changes_between_members_as_percent_of_their_mean_size": 33.6}}}]}